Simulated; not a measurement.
{"series": "On MgCl₂(10-14), one Mg atom takes 2 of a neutral base", "what_changes": "the ligand", "about": "These values are gathered from the members' own records, and the series may have further members that aren't given here. A pair of members is compared in the methods that have both. The methods disagree on it if two put it in opposite orders, each by more than any stated margin, and it's otherwise too close to tell if one is within that margin. Signs are counted likewise. A percentage is null where the mean size is within the margin. Agreement between methods doesn't show that they're right.", "quantities": [{"quantity": "the energy to take up the last ligand, in eV", "methods_and_checks": ["A model of a step in thermal atomic layer etching. Materials and reagents are varied systematically, so this pair needn't be a known or workable etch. Each value is the energy of its equation's right side less the left, so a large positive one is a very unfavourable step. What isn't in square brackets is a gas. Each gas is the one written molecule, though some would condense or form dimers, as those of Al and Ga do strongly. Plane-wave PAW DFT, with no zero-point terms. Learned potentials proposed the structures, r²SCAN+rVV10 converged them, and any other method is a single point on those. RPBE has no dispersion term, so can put a state that dispersion binds, as it does a large adsorbed molecule, far too high. This sort of step hasn't been checked against measurements on surfaces. With two or more ligands on the atom, one search alone can miss a far lower form. "], "members": [{"member": "CH₃CN", "note": "[Mg with 1 CH₃CN] + CH₃CN → [Mg with 2 CH₃CN]. With 2 CH₃CN, 1 of the surface's own Cl has gone to a new site, and that state's energy includes this, on which the methods can differ much.", "r²SCAN+rVV10": -0.64, "HSE06-D3(BJ)": -0.6, "rev-vdW-DF2": -0.51, "RPBE": 0.1, "ωB97M-V": -0.65}, {"member": "CNCH₃", "note": "[Mg with 1 CNCH₃] + CNCH₃ → [Mg with 2 CNCH₃]. With 2 CNCH₃, 1 of the surface's own Cl has gone to a new site, and that state's energy includes this, on which the methods can differ much. By a learned potential, the surface with 2 CNCH₃ on its Mg atom is metastable by about 0.3 eV.", "r²SCAN+rVV10": -0.53, "HSE06-D3(BJ)": -0.52, "rev-vdW-DF2": -0.44, "RPBE": 0.17, "ωB97M-V": -0.52}, {"member": "CO", "note": "[Mg with 1 CO] + CO → [Mg with 2 CO]. With 2 CO, 1 of the surface's own Cl has gone to a new site, and that state's energy includes this, on which the methods can differ much. In r²SCAN+rVV10 the last CO's uptake costs energy. Only forms that hold it on this Mg atom were counted, so that state may be a forced one, whose energy includes the cost of opening the site, or a lower form was missed. The bonds that tie the atom to the surface fall from 5 to 4. By a learned potential, the surface with 2 CO on its Mg atom is metastable by about 0.7 eV.", "r²SCAN+rVV10": 0.33, "HSE06-D3(BJ)": 0.41, "rev-vdW-DF2": 0.36, "RPBE": 0.7, "ωB97M-V": 0.47}, {"member": "NH₃", "note": "[Mg with 1 NH₃] + NH₃ → [Mg with 2 NH₃]. With 2 NH₃, 1 of the surface's own Cl has gone to a new site, and that state's energy includes this, on which the methods can differ much.", "r²SCAN+rVV10": -0.74, "HSE06-D3(BJ)": -0.73, "RPBE": -0.26, "ωB97M-V": -0.71}, {"member": "NMe₃", "note": "[Mg with 1 NMe₃] + NMe₃ → [Mg with 2 NMe₃]. With 2 NMe₃, 1 of the surface's own Cl has gone to a new site, and that state's energy includes this, on which the methods can differ much. NMe₃ is trimethylamine. By a learned potential, the surface with 2 NMe₃ on its Mg atom is metastable by about 0.7 eV.", "r²SCAN+rVV10": -0.21, "HSE06-D3(BJ)": -0.2, "rev-vdW-DF2": -0.16, "RPBE": 0.69, "ωB97M-V": -0.3}, {"member": "N₂H₄", "note": "[Mg with 1 N₂H₄] + N₂H₄ → [Mg with 2 N₂H₄]. With 1 N₂H₄, 1 of the surface's own Cl has gone to a new site, and that state's energy includes this, on which the methods can differ much. With 2 N₂H₄, 1 of the surface's own Cl has gone to a new site, and that state's energy includes this, on which the methods can differ much.", "r²SCAN+rVV10": -1.54, "HSE06-D3(BJ)": -1.47, "rev-vdW-DF2": -1.4, "ωB97M-V": -1.53}, {"member": "PEt₃", "note": "[Mg with 1 PEt₃] + PEt₃ → [Mg with 2 PEt₃]. PEt₃ is triethylphosphine. By a learned potential, the surface with 2 PEt₃ on its Mg atom is metastable by about 1.0 eV.", "r²SCAN+rVV10": -0.21, "HSE06-D3(BJ)": -0.31, "rev-vdW-DF2": -0.18, "RPBE": 0.91, "ωB97M-V": -0.31}, {"member": "PF₃", "note": "[Mg with 1 PF₃] + PF₃ → [Mg with 2 PF₃]. In r²SCAN+rVV10 the last PF₃'s uptake costs energy. Only forms that hold it on this Mg atom were counted, so that state may be a forced one, whose energy includes the cost of opening the site, or a lower form was missed. The bonds that tie the atom to the surface fall from 5 to 4. By a learned potential, the surface with 2 PF₃ on its Mg atom is metastable by about 0.9 eV.", "r²SCAN+rVV10": 0.44, "HSE06-D3(BJ)": 0.57, "rev-vdW-DF2": 0.57, "RPBE": 0.69, "ωB97M-V": 0.64}, {"member": "PMe₃", "note": "[Mg with 1 PMe₃] + PMe₃ → [Mg with 2 PMe₃]. With 2 PMe₃, 1 of the surface's own Cl has gone to a new site, and that state's energy includes this, on which the methods can differ much. PMe₃ is trimethylphosphine. By a learned potential, the surface with 2 PMe₃ on its Mg atom is metastable by about 0.8 eV.", "r²SCAN+rVV10": -0.23, "HSE06-D3(BJ)": -0.36, "rev-vdW-DF2": -0.2, "RPBE": 0.69, "ωB97M-V": -0.28}, {"member": "SMe₂", "note": "One of its states wasn't found as a sound minimum, though it may have one."}, {"member": "THF", "note": "[Mg with 1 THF] + THF → [Mg with 2 THF]. THF is tetrahydrofuran. By a learned potential, the surface with 2 THF on its Mg atom is metastable by about 0.6 eV.", "r²SCAN+rVV10": -0.42, "HSE06-D3(BJ)": -0.34, "rev-vdW-DF2": -0.35, "RPBE": 0.53, "ωB97M-V": -0.49}, {"member": "py", "note": "[Mg with 1 py] + pyridine → [Mg with 2 py]. With 2 py, 1 of the surface's own Cl has gone to a new site, and that state's energy includes this, on which the methods can differ much. py is pyridine. By a learned potential, the surface with 2 py on its Mg atom is metastable by about 0.8 eV.", "r²SCAN+rVV10": -0.36, "HSE06-D3(BJ)": -0.4, "rev-vdW-DF2": -0.29, "ωB97M-V": -0.43}]}, {"quantity": "the energy for the atom to leave with its ligands, in eV", "methods_and_checks": ["A model of a step in thermal atomic layer etching. Materials and reagents are varied systematically, so this pair needn't be a known or workable etch. Each value is the energy of its equation's right side less the left, so a large positive one is a very unfavourable step. What isn't in square brackets is a gas. Each gas is the one written molecule, though some would condense or form dimers, as those of Al and Ga do strongly. Plane-wave PAW DFT, with no zero-point terms. Learned potentials proposed the structures, r²SCAN+rVV10 converged them, and any other method is a single point on those. RPBE has no dispersion term, so can put a state that dispersion binds, as it does a large adsorbed molecule, far too high. This sort of step hasn't been checked against measurements on surfaces. With two or more ligands on the atom, one search alone can miss a far lower form. "], "members": [{"member": "CH₃CN", "note": "[Mg with 2 CH₃CN] → [vacancy] + MgCl₂(CH₃CN)₂. With 2 CH₃CN, 1 of the surface's own Cl has gone to a new site, and that state's energy includes this, on which the methods can differ much.", "r²SCAN+rVV10": 2.96, "HSE06-D3(BJ)": 3.06, "rev-vdW-DF2": 2.64, "RPBE": 0.89, "ωB97M-V": 3.08}, {"member": "CNCH₃", "note": "[Mg with 2 CNCH₃] → [vacancy] + MgCl₂(CNCH₃)₂. With 2 CNCH₃, 1 of the surface's own Cl has gone to a new site, and that state's energy includes this, on which the methods can differ much. By a learned potential, the surface with 2 CNCH₃ on its Mg atom is metastable by about 0.3 eV.", "r²SCAN+rVV10": 2.85, "HSE06-D3(BJ)": 2.97, "rev-vdW-DF2": 2.56, "RPBE": 0.84, "ωB97M-V": 2.95}, {"member": "CO", "note": "[Mg with 2 CO] → [vacancy] + MgCl₂(CO)₂. With 2 CO, 1 of the surface's own Cl has gone to a new site, and that state's energy includes this, on which the methods can differ much. In r²SCAN+rVV10 the last CO's uptake costs energy. Only forms that hold it on this Mg atom were counted, so that state may be a forced one, whose energy includes the cost of opening the site, or a lower form was missed. The bonds that tie the atom to the surface fall from 5 to 4. By a learned potential, the surface with 2 CO on its Mg atom is metastable by about 0.7 eV.", "r²SCAN+rVV10": 2.56, "HSE06-D3(BJ)": 2.61, "rev-vdW-DF2": 2.27, "RPBE": 0.83, "ωB97M-V": 2.55}, {"member": "NH₃", "note": "[Mg with 2 NH₃] → [vacancy] + MgCl₂(NH₃)₂. With 2 NH₃, 1 of the surface's own Cl has gone to a new site, and that state's energy includes this, on which the methods can differ much.", "r²SCAN+rVV10": 2.83, "HSE06-D3(BJ)": 2.94, "rev-vdW-DF2": 2.56, "RPBE": 1.09, "ωB97M-V": 2.89}, {"member": "NMe₃", "note": "[Mg with 2 NMe₃] → [vacancy] + MgCl₂(NMe₃)₂. With 2 NMe₃, 1 of the surface's own Cl has gone to a new site, and that state's energy includes this, on which the methods can differ much. By a learned potential, the surface with 2 NMe₃ on its Mg atom is metastable by about 0.7 eV.", "r²SCAN+rVV10": 2.04, "HSE06-D3(BJ)": 2.18, "rev-vdW-DF2": 1.85, "RPBE": 0.0, "ωB97M-V": 2.22}, {"member": "N₂H₄", "note": "[Mg with 2 N₂H₄] → [vacancy] + MgCl₂(N₂H₄)₂. With 2 N₂H₄, 1 of the surface's own Cl has gone to a new site, and that state's energy includes this, on which the methods can differ much.", "r²SCAN+rVV10": 3.45, "HSE06-D3(BJ)": 3.53, "rev-vdW-DF2": 3.11, "RPBE": 1.42, "ωB97M-V": 3.53}, {"member": "PEt₃", "note": "[Mg with 2 PEt₃] → [vacancy] + MgCl₂(PEt₃)₂. By a learned potential, the surface with 2 PEt₃ on its Mg atom is metastable by about 1.0 eV.", "r²SCAN+rVV10": 2.5, "HSE06-D3(BJ)": 2.71, "rev-vdW-DF2": 2.29, "RPBE": -0.06, "ωB97M-V": 2.77}, {"member": "PF₃", "note": "[Mg with 2 PF₃] → [vacancy] + MgCl₂(PF₃)₂. In r²SCAN+rVV10 the last PF₃'s uptake costs energy. Only forms that hold it on this Mg atom were counted, so that state may be a forced one, whose energy includes the cost of opening the site, or a lower form was missed. The bonds that tie the atom to the surface fall from 5 to 4. By a learned potential, the surface with 2 PF₃ on its Mg atom is metastable by about 0.9 eV.", "r²SCAN+rVV10": 2.61, "HSE06-D3(BJ)": 2.66, "rev-vdW-DF2": 2.33, "RPBE": 1.08, "ωB97M-V": 2.61}, {"member": "PMe₃", "note": "[Mg with 2 PMe₃] → [vacancy] + MgCl₂(PMe₃)₂. With 2 PMe₃, 1 of the surface's own Cl has gone to a new site, and that state's energy includes this, on which the methods can differ much. By a learned potential, the surface with 2 PMe₃ on its Mg atom is metastable by about 0.8 eV.", "r²SCAN+rVV10": 2.55, "HSE06-D3(BJ)": 2.82, "rev-vdW-DF2": 2.35, "RPBE": 0.25, "ωB97M-V": 2.77}, {"member": "SMe₂", "note": "One of its states wasn't found as a sound minimum, though it may have one."}, {"member": "THF", "note": "[Mg with 2 THF] → [vacancy] + MgCl₂(THF)₂. By a learned potential, the surface with 2 THF on its Mg atom is metastable by about 0.6 eV.", "r²SCAN+rVV10": 2.48, "HSE06-D3(BJ)": 2.56, "rev-vdW-DF2": 2.23, "RPBE": 0.36, "ωB97M-V": 2.64}, {"member": "py", "note": "[Mg with 2 py] → [vacancy] + MgCl₂(py)₂. With 2 py, 1 of the surface's own Cl has gone to a new site, and that state's energy includes this, on which the methods can differ much. By a learned potential, the surface with 2 py on its Mg atom is metastable by about 0.8 eV.", "r²SCAN+rVV10": 2.28, "HSE06-D3(BJ)": 2.45, "rev-vdW-DF2": 2.01, "RPBE": 0.04, "ωB97M-V": 2.43}], "agreement": {"margin": 0.03, "all methods but RPBE": {"on_each_member's_sign": {"agree": 11, "disagree": 0}, "on_each_pair's_order": {"agree": 46, "disagree": 4, "too_close_to_tell": 5}}, "all methods": {"on_each_member's_sign": {"agree": 9, "disagree": 1, "too_close_to_tell": 1}, "on_each_pair's_order": {"agree": 38, "disagree": 13, "too_close_to_tell": 4}}, "HSE06-D3(BJ) against r²SCAN+rVV10": {"on_each_member's_sign": {"agree": 11, "disagree": 0}, "on_each_pair's_order": {"agree": 49, "disagree": 3, "too_close_to_tell": 3}, "mean_difference": 0.125, "mean_absolute_difference_as_percent_of_the_mean_size": 4.7, "mean_absolute_difference_in_changes_between_members_as_percent_of_their_mean_size": 18.5}, "rev-vdW-DF2 against r²SCAN+rVV10": {"on_each_member's_sign": {"agree": 11, "disagree": 0}, "on_each_pair's_order": {"agree": 50, "disagree": 0, "too_close_to_tell": 5}, "mean_difference": -0.265, "mean_absolute_difference_as_percent_of_the_mean_size": 10.0, "mean_absolute_difference_in_changes_between_members_as_percent_of_their_mean_size": 13.4}, "ωB97M-V against r²SCAN+rVV10": {"on_each_member's_sign": {"agree": 11, "disagree": 0}, "on_each_pair's_order": {"agree": 46, "disagree": 4, "too_close_to_tell": 5}, "mean_difference": 0.121, "mean_absolute_difference_as_percent_of_the_mean_size": 4.6, "mean_absolute_difference_in_changes_between_members_as_percent_of_their_mean_size": 24.6}, "RPBE against r²SCAN+rVV10": {"on_each_member's_sign": {"agree": 9, "disagree": 1, "too_close_to_tell": 1}, "on_each_pair's_order": {"agree": 44, "disagree": 6, "too_close_to_tell": 5}, "mean_difference": -2.03, "mean_absolute_difference_as_percent_of_the_mean_size": 76.8, "mean_absolute_difference_in_changes_between_members_as_percent_of_their_mean_size": 79.2}}}, {"quantity": "the energy of the whole removal from this site, in eV", "methods_and_checks": ["A model of a step in thermal atomic layer etching. Materials and reagents are varied systematically, so this pair needn't be a known or workable etch. Each value is the energy of its equation's right side less the left, so a large positive one is a very unfavourable step. What isn't in square brackets is a gas. Each gas is the one written molecule, though some would condense or form dimers, as those of Al and Ga do strongly. Plane-wave PAW DFT, with no zero-point terms. Learned potentials proposed the structures, r²SCAN+rVV10 converged them, and any other method is a single point on those. RPBE has no dispersion term, so can put a state that dispersion binds, as it does a large adsorbed molecule, far too high. This sort of step hasn't been checked against measurements on surfaces. With two or more ligands on the atom, one search alone can miss a far lower form. "], "members": [{"member": "CH₃CN", "note": "[surface] + 2 CH₃CN → [vacancy] + MgCl₂(CH₃CN)₂.", "r²SCAN+rVV10": 1.4, "HSE06-D3(BJ)": 1.57, "rev-vdW-DF2": 1.28, "RPBE": 0.53, "ωB97M-V": 1.52}, {"member": "CNCH₃", "note": "[surface] + 2 CNCH₃ → [vacancy] + MgCl₂(CNCH₃)₂.", "r²SCAN+rVV10": 1.44, "HSE06-D3(BJ)": 1.57, "rev-vdW-DF2": 1.28, "RPBE": 0.48, "ωB97M-V": 1.59}, {"member": "CO", "note": "[surface] + 2 CO → [vacancy] + MgCl₂(CO)₂.", "r²SCAN+rVV10": 2.44, "HSE06-D3(BJ)": 2.61, "rev-vdW-DF2": 2.25, "RPBE": 1.4, "ωB97M-V": 2.62}, {"member": "NH₃", "note": "[surface] + 2 NH₃ → [vacancy] + MgCl₂(NH₃)₂.", "r²SCAN+rVV10": 0.94, "HSE06-D3(BJ)": 1.09, "rev-vdW-DF2": 0.85, "RPBE": 0.1, "ωB97M-V": 1.03}, {"member": "NMe₃", "note": "[surface] + 2 NMe₃ → [vacancy] + MgCl₂(NMe₃)₂.", "r²SCAN+rVV10": 0.7, "HSE06-D3(BJ)": 0.86, "rev-vdW-DF2": 0.65, "RPBE": 0.34, "ωB97M-V": 0.72}, {"member": "N₂H₄", "note": "[surface] + 2 N₂H₄ → [vacancy] + MgCl₂(N₂H₄)₂.", "r²SCAN+rVV10": 0.6, "HSE06-D3(BJ)": 0.81, "rev-vdW-DF2": 0.54, "RPBE": 0.02, "ωB97M-V": 0.72}, {"member": "PEt₃", "note": "[surface] + 2 PEt₃ → [vacancy] + MgCl₂(PEt₃)₂.", "r²SCAN+rVV10": 1.0, "HSE06-D3(BJ)": 0.98, "rev-vdW-DF2": 0.93, "RPBE": 0.52, "ωB97M-V": 1.12}, {"member": "PF₃", "note": "[surface] + 2 PF₃ → [vacancy] + MgCl₂(PF₃)₂.", "r²SCAN+rVV10": 2.62, "HSE06-D3(BJ)": 2.78, "rev-vdW-DF2": 2.61, "RPBE": 1.86, "ωB97M-V": 2.88}, {"member": "PMe₃", "note": "[surface] + 2 PMe₃ → [vacancy] + MgCl₂(PMe₃)₂.", "r²SCAN+rVV10": 1.21, "HSE06-D3(BJ)": 1.23, "rev-vdW-DF2": 1.14, "RPBE": 0.5, "ωB97M-V": 1.38}, {"member": "SMe₂", "note": "[surface] + 2 SMe₂ → [vacancy] + MgCl₂(SMe₂)₂.", "r²SCAN+rVV10": 1.39, "HSE06-D3(BJ)": 1.5, "rev-vdW-DF2": 1.3, "RPBE": 0.73, "ωB97M-V": 1.52}, {"member": "THF", "note": "[surface] + 2 THF → [vacancy] + MgCl₂(THF)₂.", "HSE06-D3(BJ)": 1.07, "rev-vdW-DF2": 0.82, "RPBE": 0.41, "ωB97M-V": 0.92}, {"member": "py", "note": "[surface] + 2 pyridine → [vacancy] + MgCl₂(py)₂.", "r²SCAN+rVV10": 0.65, "HSE06-D3(BJ)": 0.77, "rev-vdW-DF2": 0.55, "RPBE": 0.05, "ωB97M-V": 0.71}]}, {"quantity": "the energy of the whole removal from the bulk crystal, in eV", "methods_and_checks": ["A model of a step in thermal atomic layer etching. Materials and reagents are varied systematically, so this pair needn't be a known or workable etch. Each value is the energy of its equation's right side less the left, so a large positive one is a very unfavourable step. What isn't in square brackets is a gas. Each gas is the one written molecule, though some would condense or form dimers, as those of Al and Ga do strongly. Plane-wave PAW DFT, with no zero-point terms. Learned potentials proposed the structures, r²SCAN+rVV10 converged them, and any other method is a single point on those. RPBE has no dispersion term, so can put a state that dispersion binds, as it does a large adsorbed molecule, far too high. This sort of step hasn't been checked against measurements on surfaces. With two or more ligands on the atom, one search alone can miss a far lower form. "], "members": [{"member": "CH₃CN", "note": "[Mg's share of the crystal] + 2 CH₃CN → MgCl₂(CH₃CN)₂.", "r²SCAN+rVV10": 0.72, "HSE06-D3(BJ)": 0.87, "rev-vdW-DF2": 0.63, "RPBE": 0.07, "ωB97M-V": 0.83}, {"member": "CNCH₃", "note": "[Mg's share of the crystal] + 2 CNCH₃ → MgCl₂(CNCH₃)₂.", "r²SCAN+rVV10": 0.76, "rev-vdW-DF2": 0.63, "RPBE": 0.02, "ωB97M-V": 0.9}, {"member": "CO", "note": "[Mg's share of the crystal] + 2 CO → MgCl₂(CO)₂.", "r²SCAN+rVV10": 1.77, "HSE06-D3(BJ)": 1.91, "rev-vdW-DF2": 1.6, "RPBE": 0.94, "ωB97M-V": 1.93}, {"member": "NH₃", "note": "[Mg's share of the crystal] + 2 NH₃ → MgCl₂(NH₃)₂.", "r²SCAN+rVV10": 0.26, "HSE06-D3(BJ)": 0.4, "rev-vdW-DF2": 0.2, "RPBE": -0.35, "ωB97M-V": 0.34}, {"member": "NMe₃", "note": "[Mg's share of the crystal] + 2 NMe₃ → MgCl₂(NMe₃)₂.", "r²SCAN+rVV10": 0.02, "HSE06-D3(BJ)": 0.16, "rev-vdW-DF2": 0.0, "RPBE": -0.11, "ωB97M-V": 0.03}, {"member": "N₂H₄", "note": "[Mg's share of the crystal] + 2 N₂H₄ → MgCl₂(N₂H₄)₂.", "r²SCAN+rVV10": -0.08, "HSE06-D3(BJ)": 0.12, "rev-vdW-DF2": -0.11, "RPBE": -0.43, "ωB97M-V": 0.03}, {"member": "PEt₃", "note": "[Mg's share of the crystal] + 2 PEt₃ → MgCl₂(PEt₃)₂.", "r²SCAN+rVV10": 0.32, "HSE06-D3(BJ)": 0.28, "rev-vdW-DF2": 0.28, "RPBE": 0.07, "ωB97M-V": 0.43}, {"member": "PF₃", "note": "[Mg's share of the crystal] + 2 PF₃ → MgCl₂(PF₃)₂.", "r²SCAN+rVV10": 1.94, "HSE06-D3(BJ)": 2.08, "rev-vdW-DF2": 1.95, "RPBE": 1.4, "ωB97M-V": 2.19}, {"member": "PMe₃", "note": "[Mg's share of the crystal] + 2 PMe₃ → MgCl₂(PMe₃)₂.", "r²SCAN+rVV10": 0.53, "HSE06-D3(BJ)": 0.53, "rev-vdW-DF2": 0.48, "RPBE": 0.04, "ωB97M-V": 0.69}, {"member": "SMe₂", "note": "[Mg's share of the crystal] + 2 SMe₂ → MgCl₂(SMe₂)₂.", "r²SCAN+rVV10": 0.71, "HSE06-D3(BJ)": 0.8, "rev-vdW-DF2": 0.65, "RPBE": 0.28, "ωB97M-V": 0.83}, {"member": "THF", "note": "[Mg's share of the crystal] + 2 THF → MgCl₂(THF)₂.", "r²SCAN+rVV10": 0.2, "HSE06-D3(BJ)": 0.38, "rev-vdW-DF2": 0.16, "RPBE": -0.04, "ωB97M-V": 0.23}, {"member": "py", "note": "[Mg's share of the crystal] + 2 pyridine → MgCl₂(py)₂.", "r²SCAN+rVV10": -0.03, "HSE06-D3(BJ)": 0.08, "rev-vdW-DF2": -0.1, "RPBE": -0.41, "ωB97M-V": 0.02}]}]}